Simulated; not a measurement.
{"formula": "Ni3AuGe6", "space_group": "R-3m", "property": "orbital make-up of the electronic states", "method": {"name": "r²SCAN, with Löwdin's projections of the states", "program": "our DFT code", "known_error": "In our tests on 61 crystals, our DFT code and VASP agreed within 0.05 eV on a centre and 1 point on a share nine times in ten, but another choice of orbitals often changes a share by 10 to 60% of itself, and typically moves a centre by 0.1 eV, or by 0.3 for an early metal's d and 0.7 for a metal's p."}, "notes": ["Our DFT code projects the states on free atoms' orbitals, made orthogonal by Löwdin's method, and our own script averages over energy, so counts and shares are approximate.", "A shell's centre is the mean energy of the middle 80% of its filled states, over all its element's atoms, and its marks are the means around their 10% and 90% points. Its count includes its share of the bonds, so a formally empty shell has one too.", "Energies are from the Fermi level, and states are counted down to −12 eV, or −17 for Ge 4s and Ge 4p. A shell may have gaps between its marks, so its centre is a mean and needn't be a level. Weight in a distant band can pull a mark far out, and the centre too.", "Densities of states are of both spins, and are converged to about 5%, except beside narrow peaks and in dips. Those at the Fermi level are averaged over about 0.1 eV, so beside a steep edge they take in its tail.", "The rest of the states lies in shells that aren't named, such as most elements' outer s, or in no orbital, as between the atoms. Most metals' empty p shells aren't projected on, so their neighbours' counts and shares take in part of that weight.", "These states are calculated without spin–orbit coupling, which would split Au 5d."], "structure": {"cell": {"a": 3.92, "c": 35.354}, "sites": [["Ni", "3a", 0, 0, 0], ["Ni", "6c", 0, 0, 0.4267], ["Au", "3b", 0, 0, 0.5], ["Ge", "6c", 0, 0, 0.0702], ["Ge", "6c", 0, 0, 0.211], ["Ge", "6c", 0, 0, 0.3585]], "relaxed_in": "r²SCAN", "starting_structure": "a guess, made by putting other elements into another crystal's structure, and relaxing or resizing it with learned potentials"}, "values": {"filled_shells": {"Ni 3d": {"electrons_per_atom": 8.9, "centre_eV": -2.64, "lower_mark_eV": -4.4, "upper_mark_eV": -1.4}, "Au 5d": {"electrons_per_atom": 9.6, "centre_eV": -5.07, "lower_mark_eV": -6.3, "upper_mark_eV": -3.2}, "Ge 4s": {"electrons_per_atom": 1.5, "centre_eV": -8.89, "lower_mark_eV": -11.9, "upper_mark_eV": -2.9}, "Ge 4p": {"electrons_per_atom": 2.7, "centre_eV": -4.24, "lower_mark_eV": -9.2, "upper_mark_eV": -1.0}}, "states_at_the_fermi_level_per_eV_per_atom": 0.32, "mean_states_per_eV_per_atom_in_ranges_from_the_fermi_level": {"−1.5 to 0 eV": 0.46, "−0.3 to 0 eV": 0.31, "0 to 0.3 eV": 0.31, "0 to 1.5 eV": 0.36}, "shares_at_the_fermi_level_percent": {"Ge 4p": 39, "Ni 3d": 36, "Ge 4s": 16, "Au 5d": 3, "the rest": 6}, "states_at_the_fermi_level_per_eV_per_atom_of_its_element": {"Ni 3d": 0.38, "Au 5d": 0.1, "Ge 4s": 0.085, "Ge 4p": 0.21}}, "ground_state": {"method": "r²SCAN", "program": "our DFT code", "energy_above_hull_meV_per_atom": 37, "magnetic_order": "none"}, "notes_on_the_results": {"notes": ["Within 1.5 eV of the Fermi level the density of states, per eV and atom and averaged over about 0.1 eV, is highest (0.77) at −1.45 eV. Within 1.5 eV of the Fermi level it is lowest (0.26) at +0.35 eV."]}, "run_times": {"this_property": ["Our DFT code, r²SCAN single point with density of states (10 atoms, 11×11×11 k-mesh, 19×19×19 k-mesh for the density of states): 34 s on 16 vCPUs (AMD EPYC)."]}}